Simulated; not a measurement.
{"material": "F-43m GaAs(111)B on Fddd RuGa₂(001)", "family": "junctions of semiconductors and insulators", "design": {"substrate": "RuGa2", "film": "GaAs", "fit": 1}, "method": "One abrupt interface between two stoichiometric slabs in vacuum, at 0 K, with the film strained to the substrate. Indices are on the axes of each space group's standard setting. Each crystal was relaxed beforehand in r²SCAN+rVV10 in VASP. The learned potential PET-MAD ranked its faces and endings, and with D3 chose the arrangement, and but for magnetic metals and some other magnets set the film's thinning and inner displacements and each slab's far face, which DFT holds as they are. r²SCAN+rVV10 in our DFT code (PAW, 480 eV, dipole correction) relaxed up to 6 Å on each side of the interface, and the same atoms of each slab alone, for up to three pairs of endings. The values are those of the pair with the highest work of separation less the cost of its two cuts, which is the potential's less what the bare slabs gain in DFT. Band edges are those of the unstrained bulk crystals in HSE06, plus any spin–orbit shift from r²SCAN in VASP, lined up by the atoms' potentials in each slab's middle, and followed to the interface along any field there.", "check_against_measurements": {"summary": "The valence offsets were compared with published measurements on 103 pairs, whatever face was measured, and the conduction offsets on 40, many of them derived from measured gaps. They were 0.91 and 0.93 eV off (root mean square). Half of the valence offsets were within 0.38 eV, but 19 missed by over 1 eV, and the worst by 3.9 eV. Sorted afterwards, those with a face that is said to be made neutral by a partly filled plane, or with a warning of a field, did no better than predicting no change, and those with a gap of over 6 eV were about 1.2 eV off. The work and the dipole are unchecked. About a fifth of the library was added after this comparison: most of its magnets, ordered alloys and semimetals, every crystal of over 24 atoms, and those with Pr, Nd or a noble gas.", "properties": {"valence offset": {"bar": "missed, with a mean error in a change of 0.92 eV, against a bar of 0.35 and 1.76 for predicting no change", "least_change_taken_as_resolved": "0.95 eV"}, "conduction offset": {"bar": "missed, with a mean error in a change of 0.70 eV, against a bar of 0.35 and 1.42 for predicting no change", "least_change_taken_as_resolved": "0.95 eV"}}}, "known_limit": "Our DFT code often warns that a k-mesh, which is shifted off Γ, lacks the crystal's symmetry. For 107 bulk crystals with that warning, the HSE06 gaps were within 0.1 eV of VASP's. Its effect on the slabs is untested.", "warnings": ["Nothing tests how far the two crystals would react in time, or whether this interface could be grown. Other faces, endings or oxygen contents can give very different values."], "caution": "Some of these results are doubtful; see the notes after them.", "substrate": {"formula": "RuGa2", "space_group": "Fddd", "lattice_lengths_A": [4.714, 8.158, 8.668], "face": "(001)", "cells_in_the_ending": 1, "outer_planes_before_relaxing": "RuGa₂, RuGa₂ at 2.2 Å", "on_the_relaxed_bare_face": "each element's outermost atom lies at a depth of 0.0 Å for Ga and 0.2 Å for Ru", "hse06_gap_eV": 0.59, "r2scan_rvv10_gap_without_spin_orbit_coupling_eV": 0.28, "spin_orbit_coupling_included": true, "bare_ionisation_energy_eV": 4.25, "bare_electron_affinity_eV": 3.66}, "film": {"formula": "GaAs", "space_group": "F-43m", "lattice_lengths_A": [5.65, 5.65, 5.65], "face": "(111)B", "cells_in_the_ending": 4, "outer_planes_before_relaxing": "Ga, As₄ at 2.4 Å", "on_the_relaxed_bare_face": "each element's outermost atom lies at a depth of 0.0 Å for Ga and 0.9 Å for As", "note": "The lattice lengths are the unstrained crystal's, and the bare levels the strained film's.", "hse06_gap_eV": 1.31, "r2scan_rvv10_gap_without_spin_orbit_coupling_eV": 1.02, "spin_orbit_coupling_included": true, "bare_ionisation_energy_eV": 4.93, "bare_electron_affinity_eV": 3.63}, "fit": "4 cells of GaAs(111)B on 3 of RuGa₂(001), with [1-10] along [010], in 57.7 Å² and 155 atoms; the film is strained by +2.2% and +2.1% in the plane and −0.9% along its normal", "values": {"valence_offset_eV": -0.79, "conduction_offset_eV": -0.07, "work_of_separation_J_per_m2": 1.55, "shortest_distance_across_A": 2.39, "interface_dipole_eV": -0.11, "alignment": "between types I and II, as the two conduction edges are nearly level"}, "standard_errors": {"valence_offset_eV": 0.2, "conduction_offset_eV": 0.2, "interface_dipole_eV": 0.2}, "definitions": {"valence_offset_eV": "The film's valence edge less the substrate's.", "conduction_offset_eV": "The film's conduction edge less the substrate's.", "work_of_separation_J_per_m2": "The energy to part the interface into two relaxed slabs, with the film still strained.", "shortest_distance_across_A": "The shortest distance between an atom of the substrate and one of the film.", "interface_dipole_eV": "How far joining raises the film's levels against the substrate's, from where a common vacuum level puts them.", "standard_errors": "Rough allowances for tied endings, a field in a slab, charge in r²SCAN's bands or a semimetal's gap on the k-mesh. They aren't statistical, and leave out the method's own error."}, "search": ["the learned potential PET-MAD, with D3's dispersion, relaxed 32 placings of 2 pairs of endings, and has a work of separation of 1.59 J/m² for this one", "RuGa₂ ends, before relaxing and in one cell of its face, in RuGa₂, RuGa₂ at 2.2 Å", "GaAs(111)B is made neutral by a partly filled outer plane, and ends, before relaxing and in 4 cells of its face, in Ga, As₄ at 2.4 Å"], "other_endings": ["in the same DFT with GaAs ending in As₃, Ga₄ at 0.8 Å, which ranks 0.30 J/m² behind: valence offset −0.72 eV, conduction offset +0.00 eV, dipole +0.80 eV and work of separation 1.64 J/m², with a bare ionisation energy of 5.77 eV for GaAs and As–Ga nearest across (its joined cell's furthest atom, of Ga, moved 0.48 Å; less sure, for a field in a slab, charge in r²SCAN's own bands and states deep in a bare slab's gap)"], "bonding": "shortest distance across 2.39 Å (Ga–Ru, the film's atom first); contacts within 1.17 times their covalent radii and 0.7 Å of both atoms' shortest: Ga–Ru 1.7 per nm² at 2.39 Å, Ga–Ga 3.5 per nm² at 2.46–2.48 Å, As–Ru 5.2 per nm² at 2.58–2.73 Å, As–Ga 1.7 per nm² at 2.75 Å", "structure": {"cell_A": [[7.063, 4.082, 0.0], [-7.07, 4.082, 0.0], [0.0, 0.0, 57.6]], "symbols": "Ru Ga Ga Ru Ga Ga Ru Ga Ga Ru Ga Ga Ru Ga Ga Ru Ga Ga Ru Ga Ga Ru Ga Ga Ru Ga Ga Ru Ga Ga Ru Ga Ga Ru Ga Ga Ru Ga Ga Ru Ga Ga Ru Ga Ga Ru Ga Ga Ru Ga Ga Ru Ga Ga Ru Ga Ga Ru Ga Ga Ru Ga Ga Ru Ga Ga Ru Ga Ga Ru Ga Ga Ru Ga Ga Ru Ga Ga Ru Ga Ga Ru Ga Ga Ru Ga Ga Ru Ga Ga Ru Ga Ga Ru Ga Ga Ru Ga Ga Ga Ga Ga As As As As Ga Ga Ga Ga As As As As Ga Ga Ga Ga As As As As Ga Ga Ga Ga As As As As Ga Ga Ga Ga As As As As Ga Ga Ga Ga As As As As Ga Ga Ga Ga As As As As Ga", "substrate_atoms": 99, "positions_from_the_learned_potential_A": [[-1.19, 6.12, 6.99], [1.21, 4.74, 6.77], [1.13, 7.5, 6.76], [-2.36, 4.08, 9.12], [-0.01, 5.42, 9.04], [-4.72, 2.75, 9.04], [-0.0, 4.08, 11.26], [0.02, 6.8, 11.23], [2.33, 5.44, 11.23], [1.17, 6.12, 13.4], [-3.55, 3.39, 13.4], [-1.16, 4.77, 13.4], [-1.18, 6.12, 15.56], [1.19, 4.77, 15.56], [1.15, 7.47, 15.56], [-2.36, 4.08, 17.73], [-0.02, 5.43, 17.73], [-4.7, 2.73, 17.73], [-0.0, 4.08, 19.9], [0.01, 6.81, 19.9], [2.33, 5.43, 19.9], [1.17, 6.12, 22.06], [-3.55, 3.39, 22.06], [-1.16, 4.77, 22.06], [-1.18, 6.12, 24.21], [1.18, 4.78, 24.24], [1.16, 7.47, 24.21], [-2.36, 4.06, 26.36], [-0.04, 5.43, 26.42], [-4.71, 2.76, 26.38], [-0.12, 4.0, 28.55], [0.06, 6.92, 28.58], [2.73, 5.49, 28.53], [1.17, 2.04, 6.99], [-3.5, 4.74, 6.77], [3.49, 3.42, 6.76], [-0.01, 8.16, 9.12], [-4.72, 5.42, 9.04], [4.7, 2.75, 9.04], [-4.72, 4.08, 11.26], [2.38, 2.72, 11.23], [-2.38, 5.44, 11.23], [3.53, 2.04, 13.4], [5.87, 3.39, 13.4], [1.19, 0.69, 13.4], [1.18, 2.04, 15.56], [-3.52, 4.77, 15.56], [3.51, 3.39, 15.56], [0.0, 0.0, 17.73], [2.34, 1.35, 17.73], [4.73, 2.73, 17.73], [-4.71, 4.08, 19.9], [2.37, 2.73, 19.9], [-2.38, 5.43, 19.9], [3.53, 2.04, 22.06], [5.87, 3.39, 22.06], [1.19, 0.69, 22.06], [1.18, 2.04, 24.21], [-3.53, 4.78, 24.23], [3.5, 3.4, 24.22], [-7.04, 4.07, 26.34], [2.35, 1.41, 26.42], [4.75, 2.76, 26.34], [-4.72, 4.19, 28.55], [2.34, 2.84, 28.68], [-2.41, 5.47, 28.5], [3.52, 6.12, 6.99], [5.92, 4.74, 6.77], [-1.22, 3.42, 6.76], [2.35, 4.08, 9.12], [4.7, 5.42, 9.04], [-0.01, 2.75, 9.04], [4.71, 4.08, 11.26], [-2.34, 2.72, 11.23], [-0.02, 1.36, 11.23], [-1.18, 2.04, 13.4], [1.16, 3.39, 13.4], [3.55, 4.77, 13.4], [-3.53, 2.04, 15.56], [-1.16, 0.69, 15.56], [-1.2, 3.39, 15.56], [2.35, 4.08, 17.73], [4.69, 5.43, 17.73], [0.02, 2.73, 17.73], [4.71, 4.08, 19.9], [-2.34, 2.73, 19.9], [-0.02, 1.35, 19.9], [-1.18, 2.04, 22.06], [1.16, 3.39, 22.06], [3.55, 4.77, 22.06], [3.53, 6.12, 24.21], [-1.17, 0.7, 24.23], [-1.21, 3.39, 24.21], [2.35, 4.1, 26.38], [-2.35, 1.39, 26.43], [0.02, 2.74, 26.35], [4.78, 3.98, 28.52], [-2.35, 2.83, 28.74], [-0.02, 1.37, 28.54], [4.44, 5.16, 50.83], [1.18, 3.27, 50.84], [-2.63, 5.47, 50.83], [-5.02, 5.09, 50.76], [-1.11, 7.35, 50.75], [2.05, 5.54, 50.76], [-1.36, 3.28, 50.7], [-1.36, 7.36, 48.27], [-4.89, 5.32, 48.27], [-1.35, 3.28, 48.2], [2.17, 5.32, 48.27], [-3.71, 3.28, 47.44], [-0.18, 5.33, 47.44], [3.35, 3.28, 47.44], [-0.17, 1.24, 47.44], [-0.18, 5.33, 45.0], [-3.71, 3.29, 45.0], [-0.18, 1.24, 45.0], [3.35, 3.29, 45.0], [4.53, 5.33, 44.22], [1.0, 3.29, 44.22], [-2.54, 5.33, 44.22], [0.99, 7.37, 44.22], [1.0, 3.29, 41.77], [4.53, 5.33, 41.77], [0.99, 7.37, 41.77], [-2.54, 5.33, 41.77], [-1.36, 7.37, 40.98], [-4.89, 5.33, 40.98], [-1.36, 3.29, 40.98], [2.17, 5.33, 40.98], [-4.89, 5.33, 38.53], [-1.36, 7.37, 38.53], [2.17, 5.33, 38.53], [-1.36, 3.29, 38.53], [-0.18, 5.33, 37.75], [-3.71, 3.29, 37.75], [-0.18, 1.24, 37.75], [3.35, 3.29, 37.75], [-3.71, 3.29, 35.3], [-0.18, 5.33, 35.3], [3.35, 3.29, 35.3], [-0.18, 1.24, 35.3], [1.0, 3.22, 34.53], [4.58, 5.36, 34.48], [0.94, 7.4, 34.54], [-2.53, 5.33, 34.46], [-2.35, 1.41, 31.99], [1.17, 2.99, 32.1], [-2.51, 5.38, 32.0], [0.82, 7.45, 32.1], [-4.77, 5.02, 31.0], [5.52, 3.42, 30.96], [2.27, 5.31, 32.15], [-1.09, 3.49, 31.04], [0.94, 5.27, 30.27]], "relaxed_positions_A": [[-1.19, 6.12, 6.99], [1.21, 4.74, 6.77], [1.13, 7.5, 6.76], [-2.36, 4.08, 9.12], [-0.01, 5.42, 9.04], [-4.72, 2.75, 9.04], [-0.0, 4.08, 11.26], [0.02, 6.8, 11.23], [2.33, 5.44, 11.23], [1.17, 6.12, 13.4], [-3.55, 3.39, 13.4], [-1.16, 4.77, 13.4], [-1.18, 6.12, 15.56], [1.19, 4.77, 15.56], [1.15, 7.47, 15.56], [-2.36, 4.08, 17.73], [-0.02, 5.43, 17.73], [-4.7, 2.73, 17.73], [-0.0, 4.08, 19.9], [0.01, 6.81, 19.9], [2.33, 5.43, 19.9], [1.17, 6.12, 22.06], [-3.55, 3.39, 22.06], [-1.16, 4.77, 22.06], [-1.18, 6.12, 24.23], [1.18, 4.78, 24.24], [1.16, 7.47, 24.22], [-2.38, 4.05, 26.38], [-0.04, 5.4, 26.43], [-4.73, 2.74, 26.42], [-0.14, 3.98, 28.56], [0.02, 6.91, 28.56], [2.76, 5.47, 28.61], [1.17, 2.04, 6.99], [-3.5, 4.74, 6.77], [3.49, 3.42, 6.76], [-0.01, 8.16, 9.12], [-4.72, 5.42, 9.04], [4.7, 2.75, 9.04], [-4.72, 4.08, 11.26], [2.38, 2.72, 11.23], [-2.38, 5.44, 11.23], [3.53, 2.04, 13.4], [5.87, 3.39, 13.4], [1.19, 0.69, 13.4], [1.18, 2.04, 15.56], [-3.52, 4.77, 15.56], [3.51, 3.39, 15.56], [0.0, 0.0, 17.73], [2.34, 1.35, 17.73], [4.73, 2.73, 17.73], [-4.71, 4.08, 19.9], [2.37, 2.73, 19.9], [-2.38, 5.43, 19.9], [3.53, 2.04, 22.06], [5.87, 3.39, 22.06], [1.19, 0.69, 22.06], [1.18, 2.04, 24.23], [-3.53, 4.78, 24.24], [3.49, 3.4, 24.23], [-7.05, 4.07, 26.36], [2.34, 1.39, 26.43], [4.75, 2.76, 26.35], [-4.75, 4.19, 28.59], [2.32, 2.85, 28.69], [-2.45, 5.46, 28.51], [3.52, 6.12, 6.99], [5.92, 4.74, 6.77], [-1.22, 3.42, 6.76], [2.35, 4.08, 9.12], [4.7, 5.42, 9.04], [-0.01, 2.75, 9.04], [4.71, 4.08, 11.26], [-2.34, 2.72, 11.23], [-0.02, 1.36, 11.23], [-1.18, 2.04, 13.4], [1.16, 3.39, 13.4], [3.55, 4.77, 13.4], [-3.53, 2.04, 15.56], [-1.16, 0.69, 15.56], [-1.2, 3.39, 15.56], [2.35, 4.08, 17.73], [4.69, 5.43, 17.73], [0.02, 2.73, 17.73], [4.71, 4.08, 19.9], [-2.34, 2.73, 19.9], [-0.02, 1.35, 19.9], [-1.18, 2.04, 22.06], [1.16, 3.39, 22.06], [3.55, 4.77, 22.06], [3.52, 6.12, 24.23], [-1.18, 0.69, 24.23], [-1.22, 3.39, 24.22], [2.34, 4.11, 26.43], [-2.36, 1.38, 26.43], [0.0, 2.72, 26.36], [4.79, 3.97, 28.55], [-2.36, 2.83, 28.72], [-0.03, 1.36, 28.56], [4.48, 5.17, 50.86], [1.22, 3.28, 50.86], [-2.59, 5.48, 50.86], [-4.98, 5.1, 50.78], [-1.07, 7.36, 50.78], [2.09, 5.55, 50.79], [-1.32, 3.29, 50.73], [-1.31, 7.37, 48.3], [-4.85, 5.33, 48.3], [-1.31, 3.29, 48.23], [2.22, 5.34, 48.3], [-3.67, 3.29, 47.47], [-0.14, 5.34, 47.47], [3.39, 3.29, 47.47], [-0.13, 1.25, 47.47], [-0.14, 5.34, 45.03], [-3.67, 3.3, 45.03], [-0.14, 1.25, 45.03], [3.39, 3.3, 45.03], [4.57, 5.34, 44.24], [1.04, 3.3, 44.24], [-2.5, 5.34, 44.24], [1.03, 7.38, 44.24], [1.04, 3.3, 41.79], [4.57, 5.34, 41.79], [1.03, 7.38, 41.79], [-2.5, 5.34, 41.79], [-1.32, 7.38, 41.01], [-4.85, 5.34, 41.01], [-1.32, 3.3, 41.01], [2.21, 5.34, 41.01], [-4.85, 5.34, 38.56], [-1.32, 7.38, 38.56], [2.21, 5.34, 38.56], [-1.32, 3.3, 38.56], [-0.14, 5.34, 37.77], [-3.67, 3.3, 37.77], [-0.14, 1.25, 37.77], [3.39, 3.3, 37.77], [-3.67, 3.3, 35.33], [-0.14, 5.34, 35.33], [3.39, 3.3, 35.33], [-0.14, 1.25, 35.33], [1.04, 3.24, 34.56], [4.61, 5.37, 34.51], [0.98, 7.4, 34.57], [-2.49, 5.34, 34.49], [-2.31, 1.41, 32.0], [1.19, 3.02, 32.11], [-2.47, 5.38, 32.01], [0.86, 7.47, 32.12], [-4.75, 5.06, 31.02], [5.54, 3.4, 30.97], [2.29, 5.32, 32.11], [-1.08, 3.48, 31.07], [0.9, 5.34, 30.24]], "largest_force_eV_per_A": 0.039}, "notes_on_the_results": {"warnings": ["The slab of RuGa₂ carries a field, by which its levels are put 0.15 eV lower at the interface than in its middle. The values are less sure for that.", "Alone, the slab of RuGa₂ has states deep in its gap, as a face that isn't fully reconstructed does. Its bare levels, the dipole and the work may therefore be far from a real surface's, and so may the line-up where the crystals hardly bond.", "The slab of GaAs carries a field, by which its levels are put 0.14 eV higher at the interface than in its middle. The values are less sure for that.", "GaAs's bare levels, and so the dipole, are those of its partly filled plane, and may be far from a real surface's. So may the line-up, where the crystals hardly bond.", "In r²SCAN's narrower gaps the two crystals' bands overlap, so charge that passes between them may make the offsets too small.", "The joined cell has rearranged, moving an atom of Ga in GaAs by 1.9 Å, and another search could end elsewhere.", "Alone, the slab of GaAs has rearranged, moving an atom of Ga by 2.7 Å. Its bare levels are that slab's, and the work is measured against it."]}, "run_times": ["structure search with the learned potential PET-MAD and D3 (155 atoms): 427 s on 16 vCPUs (AMD EPYC).", "r²SCAN+rVV10 potentials and edges of a bulk crystal in our DFT code, 2 runs (2 to 6 atoms): 5 to 9 s each on 16 vCPUs (AMD EPYC, Intel Xeon).", "HSE06 band edges of a bulk crystal in our DFT code, 2 runs (2 to 6 atoms): 11 to 21 s each on 16 vCPUs (AMD EPYC, Intel Xeon).", "r²SCAN+rVV10 relaxation of a slab in our DFT code, 5 runs (56 to 155 atoms): 63 to 806 s each on 16 vCPUs (AMD EPYC, Intel Xeon).", "r²SCAN+rVV10 single point of a slab in our DFT code, 2 runs (155 atoms): 236 to 551 s each on 60 vCPUs (Intel Xeon).", "r²SCAN+rVV10 single point of a slab in our DFT code, 3 runs (56 to 99 atoms): 68 to 163 s each on 16 vCPUs (AMD EPYC)."]}